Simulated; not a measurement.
{"series": "Adsorption of OHx on β-Si₃N₄(0001) with 6.0 Cl and 6.0 NH per nm²", "what_changes": "the number of H", "about": "These values are gathered from the members' own records, and the series may have further members that aren't given here. A pair of members is compared in the methods that have both. The methods disagree on it if two put it in opposite orders, each by more than any stated margin, and it's otherwise too close to tell if one is within that margin. Signs are counted likewise. A percentage is null where the mean size is within the margin. Agreement between methods doesn't show that they're right.", "quantities": [{"quantity": "adsorption energy, in eV", "methods_and_checks": ["Plane-wave PAW DFT, with one adsorbate in a periodic slab's cell. A learned potential proposed the poses, r²SCAN+rVV10 relaxed the best, and the other functionals took its lowest structure, which they relaxed again on metals and left as it was elsewhere, so another form may be lower in them. Each value is for the lowest structure found in which the adsorbate stays whole, counted from the clean slab and the free adsorbate, and is negative for binding. A member that reacted in every start, or in effect in its lowest structure, is missing. Reactions weren't searched for and no barrier was calculated, so a member with no remark on a lower product may be only metastable too. Members can also differ in their cell, as each one's coverage shows, and unlike surfaces in their slab's thickness and in how fully they're ended."], "members": [{"member": "O", "note": "0.7 per nm²; O bonded to the surface's Si at 1.64 Å, with 1 Si–N bond of the slab opened, reaching below the outermost atoms; the search also met a lower product of a reaction, at -2.74 eV in r²SCAN+rVV10; its class is unchecked against measurements", "r²SCAN+rVV10": -2.22, "rev-vdW-DF2": -2.56, "RPBE-D3": -2.12, "HSE06-D3": -2.07, "ωB97M-V": -2.17}, {"member": "OH", "note": "0.7 per nm²; O partly bonded to the surface's Cl at 2.46 Å, hydrogen-bonded; the search also met a lower product of a reaction, at -1.49 eV in r²SCAN+rVV10; its class is unchecked against measurements", "r²SCAN+rVV10": -0.38, "rev-vdW-DF2": -0.51, "RPBE-D3": -0.34, "HSE06-D3": -0.21, "ωB97M-V": -0.2}, {"member": "H2O", "note": "0.7 per nm²; no bond to the surface; the search also met a lower product of a reaction, at -0.53 eV in r²SCAN+rVV10; its class is unchecked against measurements", "r²SCAN+rVV10": -0.18, "rev-vdW-DF2": -0.13, "RPBE-D3": -0.15, "HSE06-D3": -0.15, "ωB97M-V": -0.16}], "agreement": {"margin": 0.05, "all methods": {"on_each_member's_sign": {"agree": 3, "disagree": 0}, "on_each_pair's_order": {"agree": 2, "disagree": 0, "too_close_to_tell": 1}}, "rev-vdW-DF2 against r²SCAN+rVV10": {"on_each_member's_sign": {"agree": 3, "disagree": 0}, "on_each_pair's_order": {"agree": 3, "disagree": 0}, "mean_difference": -0.14, "mean_absolute_difference_as_percent_of_the_mean_size": 18.7, "mean_absolute_difference_in_changes_between_members_as_percent_of_their_mean_size": 19.1}, "RPBE-D3 against r²SCAN+rVV10": {"on_each_member's_sign": {"agree": 3, "disagree": 0}, "on_each_pair's_order": {"agree": 3, "disagree": 0}, "mean_difference": 0.0567, "mean_absolute_difference_as_percent_of_the_mean_size": 6.1, "mean_absolute_difference_in_changes_between_members_as_percent_of_their_mean_size": 3.4}, "HSE06-D3 against r²SCAN+rVV10": {"on_each_member's_sign": {"agree": 3, "disagree": 0}, "on_each_pair's_order": {"agree": 3, "disagree": 0}, "mean_difference": 0.117, "mean_absolute_difference_as_percent_of_the_mean_size": 12.6, "mean_absolute_difference_in_changes_between_members_as_percent_of_their_mean_size": 6.9}, "ωB97M-V against r²SCAN+rVV10": {"on_each_member's_sign": {"agree": 3, "disagree": 0}, "on_each_pair's_order": {"agree": 2, "disagree": 0, "too_close_to_tell": 1}, "mean_difference": 0.0833, "mean_absolute_difference_as_percent_of_the_mean_size": 9.0, "mean_absolute_difference_in_changes_between_members_as_percent_of_their_mean_size": 7.8}}}]}